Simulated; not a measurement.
{"formula": "BaCaAu", "space_group": "Pbca", "property": "plasma frequency and Fermi velocity", "method": {"name": "r²SCAN", "program": "The DFT code and BoltzTraP2 26.3.1", "known_error": "In our tests on 28 metals, its plasma frequencies missed the measured ones by 13% in the median and were mostly too high, most of all in the magnets Fe and FeSn, at 1.7 and 2.6 times the measured."}, "notes": ["BoltzTraP2 interpolated the bands from 765 irreducible k-points. The sums over the Fermi surface are at 300 K, without spin–orbit coupling. The plasma frequency is Drude's, unscreened. All electrons are taken to have one mean free path λ, which isn't calculated. Correlations that make electrons heavier are left out."], "structure": {"cell": {"a": 7.481, "b": 14.56, "c": 7.975}, "sites": [["Ba", "8c", 0.1768, 0.1956, 0.0977], ["Ca", "8c", 0.0014, 0.5325, 0.7687], ["Au", "8c", 0.2292, 0.588, 0.4635]], "relaxed_in": "r²SCAN", "starting_structure": "a guess, made by putting other elements into another crystal's structure, and relaxing or resizing it with learned potentials"}, "values": {"plasma_frequency_eV": 1.67, "rms_fermi_velocity_1e5_m_per_s": 2.2, "resistivity_times_mean_free_path_1e-16_ohm_m2": 42.5, "lowest_plasma_frequency_eV": 1.42, "highest_plasma_frequency_eV": 1.8, "resistivity_times_mean_free_path_along_best_axis_1e-16_ohm_m2": 38.1, "resistivity_times_mean_free_path_along_worst_axis_1e-16_ohm_m2": 54.5}, "ground_state": {"method": "r²SCAN", "program": "dft", "energy_above_hull_meV_per_atom": 11, "magnetic_order": "none"}, "notes_on_the_results": {"notes": ["The plasma frequency is 1.80 eV along b, 1.76 along c and 1.42 along a, with a root mean square of 1.67. On their own k-mesh, these sums have 0.79 states per eV and atom at the Fermi level.", "The resistivity times λ is 38.1 × 10⁻¹⁶ Ω m² along c, 38.4 along b and 54.5 along a, with a harmonic mean of 42.5."]}, "run_times": {"this_property": ["r²SCAN single point with band energies, 10 runs (24 atoms, 72 k-points): from 31 s (bands at 27 k-points) to 2.6 min (bands at 322 k-points) on 16 vCPUs, summing to 16 min.", "BoltzTraP2, band interpolation and Boltzmann transport, 5 runs (24 atoms, 16 bands): from 2 s (27 irreducible k-points) to 5 s (765 irreducible k-points) on 4 vCPUs (Intel Xeon), summing to 14 s.", "Together these used 4.2 vCPU-hours."]}}